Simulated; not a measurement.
{"material": "P-4m2 InGaP₂(100) [zincblende (110)] on R-3c RhF₃(10-14)", "family": "junctions of semiconductors and insulators", "design": {"substrate": "RhF3", "film": "InGaP2", "fit": 1}, "method": "One abrupt interface between two stoichiometric slabs in vacuum, at 0 K, with the film strained to the substrate. Indices are on the axes of each space group's standard setting. Each crystal was relaxed beforehand in r²SCAN+rVV10 in VASP. The learned potential PET-MAD ranked its faces and endings, and with D3 chose the arrangement, and but for magnetic metals and some other magnets set the film's thinning and inner displacements and each slab's far face, which DFT holds as they are. r²SCAN+rVV10 in our DFT code (PAW, 480 eV, dipole correction) relaxed up to 6 Å on each side of the interface, and the same atoms of each slab alone, for up to three pairs of endings. The values are those of the pair with the highest work of separation less the cost of its two cuts, which is the potential's less what the bare slabs gain in DFT. Band edges are those of the unstrained bulk crystals in HSE06, plus any spin–orbit shift from r²SCAN in VASP, lined up by the atoms' potentials in each slab's middle, and followed to the interface along any field there.", "check_against_measurements": {"summary": "The valence offsets were compared with published measurements on 103 pairs, whatever face was measured, and the conduction offsets on 40, many of them derived from measured gaps. They were 0.91 and 0.93 eV off (root mean square). Half of the valence offsets were within 0.38 eV, but 19 missed by over 1 eV, and the worst by 3.9 eV. Sorted afterwards, those with a face that is said to be made neutral by a partly filled plane, or with a warning of a field, did no better than predicting no change, and those with a gap of over 6 eV were about 1.2 eV off. The work and the dipole are unchecked. About a fifth of the library was added after this comparison: most of its magnets, ordered alloys and semimetals, every crystal of over 24 atoms, and those with Pr, Nd or a noble gas.", "properties": {"valence offset": {"bar": "missed, with a mean error in a change of 0.92 eV, against a bar of 0.35 and 1.76 for predicting no change", "least_change_taken_as_resolved": "0.95 eV"}, "conduction offset": {"bar": "missed, with a mean error in a change of 0.70 eV, against a bar of 0.35 and 1.42 for predicting no change", "least_change_taken_as_resolved": "0.95 eV"}}}, "known_limit": "Our DFT code often warns that a k-mesh, which is shifted off Γ, lacks the crystal's symmetry. For 107 bulk crystals with that warning, the HSE06 gaps were within 0.1 eV of VASP's. Its effect on the slabs is untested.", "warnings": ["Under this face, InGaP₂'s ordered cell has planes with unlike shares of In and Ga, where a random alloy's are alike. So its bare levels and the values belong to this ordering and ending, and needn't be the alloy's.", "InGaP₂ is a small ordered cell, which stands for a crystal whose mixed atoms are usually disordered. Its gap and band edges may differ from a random one's by a few tenths of an eV.", "Nothing tests how far the two crystals would react in time, or whether this interface could be grown. Other faces, endings or oxygen contents can give very different values."], "caution": "Some of these results are doubtful; see the notes after them.", "substrate": {"formula": "RhF3", "space_group": "R-3c", "lattice_lengths_A": [4.837, 4.837, 13.542], "face": "(10-14)", "cells_in_the_ending": 1, "outer_planes_before_relaxing": "F₂, Rh₂F₂ at 1.8 Å, F₂ at 2.6 Å", "on_the_relaxed_bare_face": "each element's outermost atom lies at a depth of 0.0 Å for F and 1.7 Å for Rh", "hse06_gap_eV": 3.2, "r2scan_rvv10_gap_without_spin_orbit_coupling_eV": 1.43, "spin_orbit_coupling_included": true, "bare_ionisation_energy_eV": 9.69, "bare_electron_affinity_eV": 6.49}, "film": {"formula": "InGaP2", "space_group": "P-4m2", "lattice_lengths_A": [3.985, 3.985, 5.709], "face": "(100)", "cells_in_the_ending": 1, "outer_planes_before_relaxing": "GaP, InP at 2.0 Å", "on_the_relaxed_bare_face": "each element's outermost atom lies at a depth of 0.0 Å for P, 0.7 Å for Ga and 2.1 Å for In", "note": "The lattice lengths are the unstrained crystal's, and the bare levels the strained film's.", "hse06_gap_eV": 1.78, "r2scan_rvv10_gap_without_spin_orbit_coupling_eV": 1.39, "spin_orbit_coupling_included": true, "bare_ionisation_energy_eV": 5.77, "bare_electron_affinity_eV": 3.99}, "fit": "3 cells of InGaP₂(100) on 2 of RhF₃(10-14), with [011] along [20-2-1], in 69.5 Å² and 216 atoms; the film is strained by +3.2% and −1.4% in the plane and −0.4% along its normal", "values": {"valence_offset_eV": 0.93, "conduction_offset_eV": -0.49, "work_of_separation_J_per_m2": 2.17, "shortest_distance_across_A": 1.84, "interface_dipole_eV": -2.98, "alignment": "straddling (type I), with the lower conduction edge in InGaP₂ and the higher valence edge in InGaP₂"}, "standard_errors": {}, "definitions": {"valence_offset_eV": "The film's valence edge less the substrate's.", "conduction_offset_eV": "The film's conduction edge less the substrate's.", "work_of_separation_J_per_m2": "The energy to part the interface into two relaxed slabs, with the film still strained.", "shortest_distance_across_A": "The shortest distance between an atom of the substrate and one of the film.", "interface_dipole_eV": "How far joining raises the film's levels against the substrate's, from where a common vacuum level puts them."}, "search": ["the learned potential PET-MAD, with D3's dispersion, relaxed 128 placings of 6 pairs of endings, and has a work of separation of 2.08 J/m² for this one", "RhF₃ ends, before relaxing and in one cell of its face, in F₂, Rh₂F₂ at 1.8 Å, F₂ at 2.6 Å", "InGaP₂ ends, before relaxing and in one cell of its face, in GaP, InP at 2.0 Å", "InGaP₂'s indices are on its ordered cell's axes, and its (100) is the (110) face of its parent zincblende"], "other_endings": ["in the same DFT with RhF₃ ending in F₂, Rh₂F₂ at 0.9 Å, F₂ at 1.7 Å, F₂ at 2.6 Å, which ranks 0.16 J/m² behind: valence offset +1.21 eV, conduction offset −0.21 eV, dipole −1.89 eV and work of separation 1.88 J/m², with a bare ionisation energy of 8.88 eV for RhF₃ and Ga–F nearest across (its joined cell's furthest atom, of F, moved 1.16 Å)", "in the same DFT with RhF₃ ending in F₂, Rh₂F₂ at 0.9 Å, F₂ at 1.7 Å, F₂ at 2.6 Å and InGaP₂ ending in InP, GaP at 2.0 Å, which ranks 0.31 J/m² behind: valence offset +1.21 eV, conduction offset −0.21 eV, dipole −2.22 eV and work of separation 1.72 J/m², with a bare ionisation energy of 8.88 eV for RhF₃, a bare ionisation energy of 5.44 eV for InGaP₂ and In–F nearest across (its joined cell's furthest atom, of F, moved 0.88 Å; less sure, for next to no gap in the joined cell)"], "bonding": "shortest distance across 1.84 Å (P–F, the film's atom first); contacts within 1.17 times their covalent radii and 0.7 Å of both atoms' shortest: P–F 1.4 per nm² at 1.84 Å, Ga–F 4.3 per nm² at 1.94–2.05 Å, P–Rh 4.3 per nm² at 2.17–2.37 Å, Ga–Rh 1.4 per nm² at 2.40 Å", "structure": {"cell_A": [[0.0, 7.181, 0.0], [-9.674, 0.0, 0.0], [0.0, 0.0, 60.48]], "symbols": "F F Rh Rh F F F F F F Rh Rh F F F F F F Rh Rh F F F F F F Rh Rh F F F F F F Rh Rh F F F F F F Rh Rh F F F F F F Rh Rh F F F F F F Rh Rh F F F F F F Rh Rh F F F F F F Rh Rh F F F F F F Rh Rh F F F F F F Rh Rh F F F F F F Rh Rh F F F F F F Rh Rh F F F F F F Rh Rh F F F F F F Rh Rh F F F F F F Rh Rh F F F F F F Rh Rh F F F F In P Ga P In P Ga P In P Ga P In P Ga P In P Ga P In P Ga P In P Ga P In P Ga P In P Ga P In P Ga P In P Ga P In P Ga P In P Ga P In P Ga P In P Ga P In P Ga P In P Ga P In P Ga P", "substrate_atoms": 144, "positions_from_the_learned_potential_A": [[-4.05, 2.16, 6.75], [-0.82, 5.75, 6.75], [-4.83, 2.56, 8.39], [-4.85, 6.15, 8.38], [-4.0, 4.37, 8.34], [-0.85, 0.78, 8.34], [-1.64, 5.54, 9.29], [-3.19, 1.96, 9.28], [-0.85, 3.08, 10.17], [-3.99, 6.67, 10.16], [-2.41, 5.94, 11.08], [-2.43, 2.35, 11.08], [-1.59, 0.56, 11.07], [-3.25, 4.15, 11.07], [-4.05, 1.61, 11.95], [-0.79, 5.2, 11.95], [-3.21, 6.32, 12.85], [-1.63, 2.73, 12.85], [-4.84, 2.0, 13.71], [-4.84, 5.59, 13.71], [-4.0, 3.79, 13.71], [-0.84, 0.2, 13.71], [-1.63, 4.86, 14.57], [-3.21, 1.27, 14.57], [-0.79, 2.39, 15.48], [-4.05, 5.98, 15.48], [-2.42, 5.25, 16.34], [-2.42, 1.66, 16.34], [-1.58, 7.05, 16.34], [-3.25, 3.46, 16.34], [-4.05, 0.93, 17.21], [-0.79, 4.52, 17.21], [-3.21, 5.65, 18.12], [-1.63, 2.06, 18.12], [-4.84, 1.33, 18.98], [-4.84, 4.92, 18.98], [-4.0, 3.13, 18.98], [-0.84, 6.72, 18.98], [-1.63, 4.19, 19.84], [-3.21, 0.6, 19.84], [-0.79, 1.73, 20.75], [-4.05, 5.32, 20.75], [-2.42, 4.59, 21.61], [-2.42, 1.0, 21.61], [-1.58, 6.38, 21.61], [-3.25, 2.79, 21.61], [-4.05, 0.27, 22.47], [-0.79, 3.86, 22.47], [-3.21, 4.99, 23.38], [-1.63, 1.39, 23.38], [-4.84, 0.67, 24.24], [-4.84, 4.26, 24.24], [-4.0, 2.46, 24.24], [-0.84, 6.05, 24.24], [-1.63, 3.53, 25.11], [-3.21, 7.12, 25.11], [-0.79, 1.03, 26.03], [-4.04, 4.65, 25.99], [-2.45, 3.92, 26.89], [-2.44, 0.31, 26.9], [-1.6, 5.7, 26.95], [-3.27, 2.11, 26.91], [-4.01, 6.81, 27.82], [-1.01, 3.23, 28.05], [-3.32, 4.32, 28.61], [-1.67, 0.64, 28.64], [-4.82, 6.95, 29.84], [-4.87, 3.48, 29.48], [-3.98, 1.68, 29.86], [-0.78, 5.69, 29.94], [-1.34, 0.44, 31.3], [-4.01, 4.1, 31.18], [-8.89, 2.16, 6.75], [-5.66, 5.75, 6.75], [-9.67, 2.56, 8.39], [-0.02, 6.15, 8.38], [-8.84, 4.37, 8.34], [-5.69, 0.78, 8.34], [-6.48, 5.54, 9.29], [-8.03, 1.96, 9.28], [-5.69, 3.08, 10.17], [-8.82, 6.67, 10.16], [-7.25, 5.94, 11.08], [-7.27, 2.35, 11.08], [-6.42, 0.56, 11.07], [-8.09, 4.15, 11.07], [-8.89, 1.61, 11.95], [-5.63, 5.2, 11.95], [-8.05, 6.32, 12.85], [-6.46, 2.73, 12.85], [-9.67, 2.0, 13.71], [-9.67, 5.59, 13.71], [-8.84, 3.79, 13.71], [-5.67, 0.2, 13.71], [-6.46, 4.86, 14.57], [-8.05, 1.27, 14.57], [-5.63, 2.39, 15.48], [-8.88, 5.98, 15.48], [-7.26, 5.25, 16.34], [-7.26, 1.66, 16.34], [-6.42, 7.05, 16.34], [-8.09, 3.46, 16.34], [-8.88, 0.93, 17.21], [-5.63, 4.52, 17.21], [-8.05, 5.65, 18.12], [-6.46, 2.06, 18.12], [-9.67, 1.33, 18.98], [-9.67, 4.92, 18.98], [-8.84, 3.13, 18.98], [-5.67, 6.72, 18.98], [-6.46, 4.19, 19.84], [-8.05, 0.6, 19.84], [-5.63, 1.73, 20.75], [-8.88, 5.32, 20.75], [-7.26, 4.59, 21.61], [-7.26, 1.0, 21.61], [-6.42, 6.38, 21.61], [-8.09, 2.79, 21.61], [-8.88, 0.27, 22.47], [-5.63, 3.86, 22.47], [-8.05, 4.99, 23.38], [-6.46, 1.39, 23.38], [-9.67, 0.67, 24.24], [-9.67, 4.26, 24.24], [-8.84, 2.46, 24.24], [-5.67, 6.05, 24.24], [-6.46, 3.53, 25.11], [-8.05, 7.12, 25.11], [-5.64, 1.05, 25.99], [-8.89, 4.67, 26.01], [-7.26, 3.95, 26.85], [-7.24, 0.37, 26.93], [-6.42, 5.75, 26.88], [-8.09, 2.16, 26.88], [-8.75, 6.97, 28.1], [-5.68, 3.1, 27.73], [-8.12, 4.47, 28.5], [-6.36, 0.73, 28.64], [-9.61, 0.34, 29.82], [-0.02, 3.86, 29.66], [-8.84, 2.11, 29.45], [-5.78, 5.23, 29.45], [-6.26, 2.74, 30.68], [-8.28, 4.37, 31.0], [-5.63, 4.02, 53.17], [-4.82, 1.74, 53.73], [-5.45, 0.78, 51.64], [-4.59, 5.69, 51.62], [-5.41, 4.35, 49.59], [-4.72, 1.87, 49.62], [-5.44, 0.79, 47.63], [-4.58, 5.7, 47.63], [-5.42, 4.37, 45.65], [-4.71, 1.9, 45.65], [-5.44, 0.79, 43.67], [-4.58, 5.7, 43.67], [-5.42, 4.37, 41.68], [-4.71, 1.9, 41.68], [-5.44, 0.79, 39.7], [-4.58, 5.7, 39.7], [-5.42, 4.37, 37.71], [-4.71, 1.9, 37.71], [-5.41, 0.84, 35.68], [-4.59, 5.72, 35.71], [-5.33, 4.5, 33.61], [-4.82, 1.91, 33.56], [-5.93, 1.04, 31.55], [-4.14, 5.91, 31.6], [-8.85, 6.42, 53.17], [-8.04, 4.13, 53.73], [-8.67, 3.18, 51.64], [-7.82, 0.9, 51.62], [-8.64, 6.74, 49.59], [-7.94, 4.27, 49.62], [-8.66, 3.19, 47.63], [-7.81, 0.91, 47.63], [-8.64, 6.76, 45.65], [-7.93, 4.3, 45.65], [-8.66, 3.19, 43.67], [-7.81, 0.91, 43.67], [-8.64, 6.76, 41.68], [-7.93, 4.3, 41.68], [-8.66, 3.19, 39.7], [-7.81, 0.91, 39.7], [-8.64, 6.76, 37.71], [-7.93, 4.3, 37.71], [-8.69, 3.13, 35.82], [-7.77, 0.91, 35.73], [-8.65, 6.66, 33.83], [-7.81, 4.28, 33.98], [-8.74, 3.01, 32.29], [-8.22, 0.72, 31.7], [-2.41, 1.63, 53.17], [-1.59, 6.53, 53.73], [-2.22, 5.57, 51.64], [-1.37, 3.29, 51.62], [-2.19, 1.95, 49.59], [-1.49, 6.66, 49.62], [-2.21, 5.58, 47.63], [-1.36, 3.31, 47.63], [-2.19, 1.97, 45.65], [-1.48, 6.69, 45.65], [-2.21, 5.58, 43.67], [-1.36, 3.31, 43.67], [-2.19, 1.97, 41.68], [-1.48, 6.69, 41.68], [-2.21, 5.58, 39.7], [-1.36, 3.31, 39.7], [-2.19, 1.97, 37.71], [-1.48, 6.69, 37.71], [-2.24, 5.51, 35.83], [-1.41, 3.26, 35.62], [-2.28, 1.97, 33.48], [-1.45, 6.8, 34.06], [-1.83, 5.78, 32.03], [-1.25, 3.5, 31.66]], "relaxed_positions_A": [[-4.05, 2.16, 6.75], [-0.82, 5.75, 6.75], [-4.83, 2.56, 8.39], [-4.85, 6.15, 8.38], [-4.0, 4.37, 8.34], [-0.85, 0.78, 8.34], [-1.64, 5.54, 9.29], [-3.19, 1.96, 9.28], [-0.85, 3.08, 10.17], [-3.99, 6.67, 10.16], [-2.41, 5.94, 11.08], [-2.43, 2.35, 11.08], [-1.59, 0.56, 11.07], [-3.25, 4.15, 11.07], [-4.05, 1.61, 11.95], [-0.79, 5.2, 11.95], [-3.21, 6.32, 12.85], [-1.63, 2.73, 12.85], [-4.84, 2.0, 13.71], [-4.84, 5.59, 13.71], [-4.0, 3.79, 13.71], [-0.84, 0.2, 13.71], [-1.63, 4.86, 14.57], [-3.21, 1.27, 14.57], [-0.79, 2.39, 15.48], [-4.05, 5.98, 15.48], [-2.42, 5.25, 16.34], [-2.42, 1.66, 16.34], [-1.58, 7.05, 16.34], [-3.25, 3.46, 16.34], [-4.05, 0.93, 17.21], [-0.79, 4.52, 17.21], [-3.21, 5.65, 18.12], [-1.63, 2.06, 18.12], [-4.84, 1.33, 18.98], [-4.84, 4.92, 18.98], [-4.0, 3.13, 18.98], [-0.84, 6.72, 18.98], [-1.63, 4.19, 19.84], [-3.21, 0.6, 19.84], [-0.79, 1.73, 20.75], [-4.05, 5.32, 20.75], [-2.42, 4.59, 21.61], [-2.42, 1.0, 21.61], [-1.58, 6.38, 21.61], [-3.25, 2.79, 21.61], [-4.05, 0.27, 22.47], [-0.79, 3.86, 22.47], [-3.21, 4.99, 23.38], [-1.63, 1.39, 23.38], [-4.84, 0.67, 24.24], [-4.84, 4.26, 24.24], [-4.0, 2.46, 24.24], [-0.84, 6.05, 24.24], [-1.63, 3.53, 25.11], [-3.21, 7.12, 25.11], [-0.79, 1.04, 26.02], [-4.04, 4.65, 25.99], [-2.45, 3.92, 26.88], [-2.44, 0.31, 26.89], [-1.59, 5.7, 26.93], [-3.28, 2.11, 26.91], [-4.02, 6.78, 27.79], [-0.97, 3.23, 28.0], [-3.3, 4.32, 28.61], [-1.67, 0.65, 28.65], [-4.78, 6.95, 29.82], [-4.87, 3.47, 29.44], [-3.95, 1.67, 29.79], [-0.79, 5.7, 29.92], [-1.34, 0.46, 31.27], [-3.99, 4.1, 31.12], [-8.89, 2.16, 6.75], [-5.66, 5.75, 6.75], [-9.67, 2.56, 8.39], [-0.02, 6.15, 8.38], [-8.84, 4.37, 8.34], [-5.69, 0.78, 8.34], [-6.48, 5.54, 9.29], [-8.03, 1.96, 9.28], [-5.69, 3.08, 10.17], [-8.82, 6.67, 10.16], [-7.25, 5.94, 11.08], [-7.27, 2.35, 11.08], [-6.42, 0.56, 11.07], [-8.09, 4.15, 11.07], [-8.89, 1.61, 11.95], [-5.63, 5.2, 11.95], [-8.05, 6.32, 12.85], [-6.46, 2.73, 12.85], [-9.67, 2.0, 13.71], [-9.67, 5.59, 13.71], [-8.84, 3.79, 13.71], [-5.67, 0.2, 13.71], [-6.46, 4.86, 14.57], [-8.05, 1.27, 14.57], [-5.63, 2.39, 15.48], [-8.88, 5.98, 15.48], [-7.26, 5.25, 16.34], [-7.26, 1.66, 16.34], [-6.42, 7.05, 16.34], [-8.09, 3.46, 16.34], [-8.88, 0.93, 17.21], [-5.63, 4.52, 17.21], [-8.05, 5.65, 18.12], [-6.46, 2.06, 18.12], [-9.67, 1.33, 18.98], [-9.67, 4.92, 18.98], [-8.84, 3.13, 18.98], [-5.67, 6.72, 18.98], [-6.46, 4.19, 19.84], [-8.05, 0.6, 19.84], [-5.63, 1.73, 20.75], [-8.88, 5.32, 20.75], [-7.26, 4.59, 21.61], [-7.26, 1.0, 21.61], [-6.42, 6.38, 21.61], [-8.09, 2.79, 21.61], [-8.88, 0.27, 22.47], [-5.63, 3.86, 22.47], [-8.05, 4.99, 23.38], [-6.46, 1.39, 23.38], [-9.67, 0.67, 24.24], [-9.67, 4.26, 24.24], [-8.84, 2.46, 24.24], [-5.67, 6.05, 24.24], [-6.46, 3.53, 25.11], [-8.05, 7.12, 25.11], [-5.65, 1.06, 25.99], [-8.89, 4.68, 26.01], [-7.27, 3.96, 26.84], [-7.25, 0.38, 26.92], [-6.42, 5.76, 26.88], [-8.1, 2.17, 26.86], [-8.77, 6.98, 28.06], [-5.69, 3.1, 27.71], [-8.12, 4.49, 28.5], [-6.38, 0.76, 28.63], [-9.64, 0.34, 29.78], [-0.02, 3.86, 29.64], [-8.86, 2.12, 29.41], [-5.76, 5.24, 29.45], [-6.26, 2.71, 30.64], [-8.29, 4.37, 30.98], [-5.61, 4.02, 53.17], [-4.8, 1.73, 53.73], [-5.43, 0.78, 51.64], [-4.57, 5.68, 51.62], [-5.39, 4.34, 49.59], [-4.7, 1.87, 49.62], [-5.42, 0.79, 47.63], [-4.56, 5.7, 47.63], [-5.4, 4.36, 45.65], [-4.69, 1.9, 45.65], [-5.42, 0.79, 43.66], [-4.56, 5.7, 43.66], [-5.4, 4.36, 41.68], [-4.69, 1.9, 41.68], [-5.42, 0.79, 39.69], [-4.56, 5.7, 39.69], [-5.4, 4.36, 37.71], [-4.69, 1.9, 37.71], [-5.39, 0.84, 35.67], [-4.56, 5.72, 35.71], [-5.3, 4.48, 33.61], [-4.81, 1.89, 33.55], [-5.94, 0.99, 31.52], [-4.1, 5.88, 31.57], [-8.84, 6.41, 53.17], [-8.02, 4.13, 53.73], [-8.65, 3.17, 51.64], [-7.8, 0.9, 51.62], [-8.62, 6.74, 49.59], [-7.92, 4.26, 49.62], [-8.64, 3.18, 47.63], [-7.79, 0.91, 47.63], [-8.62, 6.75, 45.65], [-7.91, 4.29, 45.65], [-8.64, 3.18, 43.66], [-7.79, 0.91, 43.66], [-8.62, 6.75, 41.68], [-7.91, 4.29, 41.68], [-8.64, 3.18, 39.69], [-7.79, 0.91, 39.69], [-8.62, 6.75, 37.71], [-7.91, 4.29, 37.71], [-8.67, 3.13, 35.82], [-7.75, 0.9, 35.73], [-8.61, 6.65, 33.81], [-7.79, 4.26, 33.97], [-8.72, 2.99, 32.27], [-8.22, 0.69, 31.65], [-2.39, 1.62, 53.17], [-1.57, 6.52, 53.73], [-2.2, 5.57, 51.64], [-1.35, 3.29, 51.62], [-2.17, 1.95, 49.59], [-1.47, 6.66, 49.62], [-2.19, 5.58, 47.63], [-1.34, 3.3, 47.63], [-2.17, 1.97, 45.65], [-1.46, 6.69, 45.65], [-2.19, 5.58, 43.66], [-1.34, 3.3, 43.66], [-2.17, 1.97, 41.68], [-1.46, 6.69, 41.68], [-2.19, 5.58, 39.69], [-1.34, 3.3, 39.69], [-2.17, 1.97, 37.71], [-1.46, 6.69, 37.71], [-2.21, 5.51, 35.82], [-1.39, 3.26, 35.61], [-2.27, 1.97, 33.45], [-1.41, 6.81, 34.06], [-1.8, 5.8, 32.02], [-1.23, 3.5, 31.64]], "largest_force_eV_per_A": 0.013}, "notes_on_the_results": {"warnings": ["Alone, the slab of RhF₃ has states deep in its gap, as a face that isn't fully reconstructed does. Its bare levels, the dipole and the work may therefore be far from a real surface's, and so may the line-up where the crystals hardly bond.", "The joined cell has rearranged, moving an atom of F in RhF₃ by 2.5 Å, and another search could end elsewhere.", "Alone, the slab of RhF₃ has rearranged, moving an atom of F by 2.7 Å, much as in the joined cell. Its bare levels are that slab's, and the work is measured against it."]}, "run_times": ["structure search with the learned potential PET-MAD and D3 (216 atoms): 962 s on 16 vCPUs (AMD EPYC).", "r²SCAN+rVV10 potentials and edges of a bulk crystal in our DFT code, 2 runs (4 to 8 atoms): 4 to 5 s each on 16 vCPUs (AMD EPYC).", "HSE06 band edges of a bulk crystal in our DFT code, 2 runs (4 to 8 atoms): 6 to 8 s each on 16 vCPUs (AMD EPYC).", "r²SCAN+rVV10 relaxation of a slab in our DFT code, 7 runs (72 to 216 atoms): 45 to 702 s each on 16 vCPUs (Intel Xeon).", "r²SCAN+rVV10 single point of a slab in our DFT code, 7 runs (72 to 216 atoms): 41 to 365 s each on 16 vCPUs (Intel Xeon)."]}